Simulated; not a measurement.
{"material": "Pnma MoO₃(100) on I-42d CuAlTe₂(001)", "family": "junctions of semiconductors and insulators", "design": {"substrate": "CuAlTe2", "film": "MoO3", "fit": 1}, "method": "One abrupt interface between two stoichiometric slabs in vacuum, at 0 K, with the film strained to the substrate. Indices are on the axes of each space group's standard setting. Each crystal was relaxed beforehand in r²SCAN+rVV10 in VASP. The learned potential PET-MAD ranked its faces and endings, and with D3 chose the arrangement, and but for magnetic metals and some other magnets set the film's thinning and inner displacements and each slab's far face, which DFT holds as they are. r²SCAN+rVV10 in our DFT code (PAW, 480 eV, dipole correction) relaxed up to 6 Å on each side of the interface, and the same atoms of each slab alone, for up to three pairs of endings. The values are those of the pair with the highest work of separation less the cost of its two cuts, which is the potential's less what the bare slabs gain in DFT. Band edges are those of the unstrained bulk crystals in HSE06, plus any spin–orbit shift from r²SCAN in VASP, lined up by the atoms' potentials in each slab's middle, and followed to the interface along any field there.", "check_against_measurements": {"summary": "The valence offsets were compared with published measurements on 103 pairs, whatever face was measured, and the conduction offsets on 40, many of them derived from measured gaps. They were 0.91 and 0.93 eV off (root mean square). Half of the valence offsets were within 0.38 eV, but 19 missed by over 1 eV, and the worst by 3.9 eV. Sorted afterwards, those with a face that is said to be made neutral by a partly filled plane, or with a warning of a field, did no better than predicting no change, and those with a gap of over 6 eV were about 1.2 eV off. The work and the dipole are unchecked. About a fifth of the library was added after this comparison: most of its magnets, ordered alloys and semimetals, every crystal of over 24 atoms, and those with Pr, Nd or a noble gas.", "properties": {"valence offset": {"bar": "missed, with a mean error in a change of 0.92 eV, against a bar of 0.35 and 1.76 for predicting no change", "least_change_taken_as_resolved": "0.95 eV"}, "conduction offset": {"bar": "missed, with a mean error in a change of 0.70 eV, against a bar of 0.35 and 1.42 for predicting no change", "least_change_taken_as_resolved": "0.95 eV"}}}, "known_limit": "Our DFT code often warns that a k-mesh, which is shifted off Γ, lacks the crystal's symmetry. For 107 bulk crystals with that warning, the HSE06 gaps were within 0.1 eV of VASP's. Its effect on the slabs is untested.", "warnings": ["Nothing tests how far the two crystals would react in time, or whether this interface could be grown. Other faces, endings or oxygen contents can give very different values."], "caution": "Some of these results are doubtful; see the notes after them.", "substrate": {"formula": "CuAlTe2", "space_group": "I-42d", "lattice_lengths_A": [6.017, 6.017, 11.96], "face": "(001)", "cells_in_the_ending": 1, "outer_planes_before_relaxing": "Te, CuAl at 1.5 Å, Te₂ at 3.0 Å (the cut goes through a plane of Te₂, and leaves it partly filled, with Te)", "on_the_relaxed_bare_face": "each element's outermost atom lies at a depth of 0.0 Å for Te, 2.0 Å for Cu and 2.1 Å for Al", "hse06_gap_eV": 2.11, "r2scan_rvv10_gap_without_spin_orbit_coupling_eV": 1.69, "spin_orbit_coupling_included": true, "bare_ionisation_energy_eV": 5.92, "bare_electron_affinity_eV": 3.81}, "film": {"formula": "MoO3", "space_group": "Pnma", "lattice_lengths_A": [13.616, 3.687, 3.901], "face": "(100)", "cells_in_the_ending": 1, "outer_planes_before_relaxing": "O, MoO at 1.8 Å, O at 2.2 Å", "on_the_relaxed_bare_face": "each element's outermost atom lies at a depth of 0.0 Å for O and 1.7 Å for Mo", "note": "The lattice lengths are the unstrained crystal's, and the bare levels the strained film's.", "hse06_gap_eV": 3.2, "r2scan_rvv10_gap_without_spin_orbit_coupling_eV": 2.25, "spin_orbit_coupling_included": true, "bare_ionisation_energy_eV": 9.52, "bare_electron_affinity_eV": 6.31}, "fit": "5 cells of MoO₃(100) on 2 of CuAlTe₂(001), with [02-1] along [110], in 72.4 Å² and 176 atoms; the film is strained by +3.2% and −2.5% in the plane and −1.0% along its normal", "values": {"valence_offset_eV": -2.14, "conduction_offset_eV": -1.05, "work_of_separation_J_per_m2": 0.13, "shortest_distance_across_A": 3.13, "interface_dipole_eV": 1.45, "alignment": "staggered (type II), with the lower conduction edge in MoO₃ and the higher valence edge in CuAlTe₂"}, "standard_errors": {}, "definitions": {"valence_offset_eV": "The film's valence edge less the substrate's.", "conduction_offset_eV": "The film's conduction edge less the substrate's.", "work_of_separation_J_per_m2": "The energy to part the interface into two relaxed slabs, with the film still strained.", "shortest_distance_across_A": "The shortest distance between an atom of the substrate and one of the film.", "interface_dipole_eV": "How far joining raises the film's levels against the substrate's, from where a common vacuum level puts them."}, "search": ["the learned potential PET-MAD, with D3's dispersion, relaxed 64 placings, and has a work of separation of 0.15 J/m² for this one", "CuAlTe₂ ends, before relaxing and in one cell of its face, in Te, CuAl at 1.5 Å, Te₂ at 3.0 Å (the cut goes through a plane of Te₂, and leaves it partly filled, with Te)", "MoO₃ ends, before relaxing and in one cell of its face, in O, MoO at 1.8 Å, O at 2.2 Å"], "other_endings": [], "bonding": "shortest distance across 3.13 Å (O–Te, the film's atom first); contacts within 1.17 times their covalent radii and 0.7 Å of both atoms' shortest: none", "structure": {"cell_A": [[6.017, 6.017, 0.0], [-6.017, 6.017, 0.0], [0.0, 0.0, 57.6]], "symbols": "Te Cu Al Te Te Cu Al Te Te Cu Al Te Te Cu Al Te Te Cu Al Te Te Cu Al Te Te Cu Al Te Te Cu Al Te Te Cu Al Te Te Cu Al Te Te Cu Al Te Te Cu Al Te Te Cu Al Te Te Cu Al Te O Mo O O O O Mo O O Mo O O O O Mo O O Mo O O O O Mo O O Mo O O O O Mo O O Mo O O O O Mo O O Mo O O O O Mo O O Mo O O O O Mo O O Mo O O O O Mo O O Mo O O O O Mo O O Mo O O O O Mo O O Mo O O O O Mo O O Mo O O O O Mo O O Mo O O O O Mo O O Mo O O O O Mo O O Mo O O O O Mo O", "substrate_atoms": 56, "positions_from_the_learned_potential_A": [[4.41, 4.87, 6.73], [3.63, 3.64, 8.72], [5.47, 5.57, 8.82], [1.52, 4.51, 10.05], [-1.6, 7.62, 10.09], [-3.02, 6.02, 11.55], [0.03, 3.0, 11.59], [4.51, 4.57, 13.08], [-4.51, 7.47, 13.08], [0.0, 0.0, 14.57], [-3.01, 9.03, 14.57], [-1.45, 7.52, 16.07], [1.45, 4.51, 16.07], [0.0, 3.01, 17.56], [-3.01, 6.02, 17.56], [1.5, 1.56, 19.06], [-1.5, 10.48, 19.06], [3.01, 3.01, 20.55], [0.0, 0.0, 20.55], [1.56, 4.51, 22.05], [-1.56, 7.52, 22.05], [-3.03, 6.05, 23.58], [-0.0, 2.98, 23.54], [-1.42, 10.62, 25.05], [-4.52, 7.51, 25.09], [0.63, 11.4, 26.44], [2.53, 3.57, 26.34], [1.8, 4.7, 28.38], [-1.6, 4.87, 6.73], [-2.39, 3.64, 8.72], [-0.54, 5.57, 8.82], [-4.5, 4.51, 10.05], [-1.6, 1.6, 10.09], [2.99, 6.02, 11.55], [0.03, 9.02, 11.59], [-1.5, 4.57, 13.08], [1.5, 7.47, 13.08], [0.0, 6.02, 14.57], [-3.01, 3.01, 14.57], [-1.45, 1.5, 16.07], [1.45, 10.53, 16.07], [0.0, 9.03, 17.56], [3.01, 6.02, 17.56], [1.5, 7.58, 19.06], [-1.5, 4.46, 19.06], [-3.01, 3.01, 20.55], [0.0, 6.02, 20.55], [-4.46, 4.51, 22.05], [4.46, 7.52, 22.05], [3.01, 6.02, 23.58], [-0.02, 9.01, 23.53], [-1.42, 4.6, 25.01], [1.51, 7.52, 25.05], [0.6, 5.43, 26.37], [-3.44, 3.54, 26.33], [-4.16, 4.58, 28.41], [2.72, 4.85, 50.87], [2.84, 4.81, 49.21], [-1.54, 10.23, 48.95], [2.03, 3.04, 48.73], [0.22, 9.66, 46.83], [-2.23, 8.47, 46.63], [-0.57, 7.93, 46.36], [-0.47, 7.89, 44.7], [-1.67, 10.31, 44.12], [4.23, 4.32, 42.45], [0.19, 9.7, 42.19], [-2.17, 8.47, 41.97], [-1.56, 10.26, 40.1], [2.1, 3.01, 39.89], [-1.95, 8.41, 39.62], [-2.05, 8.44, 37.95], [2.77, 4.83, 37.38], [2.86, 4.8, 35.72], [-1.48, 10.34, 35.42], [2.09, 3.13, 35.21], [0.27, 9.75, 33.19], [-2.16, 8.57, 33.07], [-0.54, 7.91, 32.74], [-0.46, 7.91, 31.07], [0.32, 9.66, 50.87], [0.43, 9.63, 49.21], [2.07, 9.03, 48.95], [-0.38, 7.85, 48.73], [-2.18, 2.44, 46.83], [1.38, 7.27, 46.63], [3.04, 6.72, 46.36], [3.14, 6.69, 44.7], [1.94, 9.1, 44.12], [1.83, 9.13, 42.45], [-2.22, 2.48, 42.19], [1.44, 7.27, 41.97], [2.05, 9.06, 40.1], [-0.31, 7.83, 39.89], [1.66, 7.21, 39.62], [1.56, 7.23, 37.95], [0.36, 9.64, 37.38], [0.45, 9.6, 35.72], [2.13, 9.14, 35.42], [-0.31, 7.93, 35.21], [-2.14, 2.52, 33.21], [1.44, 7.38, 33.01], [3.07, 6.72, 32.74], [3.19, 6.71, 31.07], [-2.09, 2.44, 50.87], [-1.98, 2.4, 49.21], [-0.33, 1.81, 48.95], [3.23, 6.65, 48.73], [-4.59, 7.26, 46.83], [4.99, 6.06, 46.63], [-5.39, 5.52, 46.36], [-5.28, 5.49, 44.7], [-0.47, 1.88, 44.12], [-0.58, 1.91, 42.45], [-4.63, 7.29, 42.19], [5.05, 6.07, 41.97], [-0.35, 1.84, 40.1], [3.3, 6.62, 39.89], [5.27, 6.0, 39.62], [5.17, 6.03, 37.95], [-2.05, 2.42, 37.38], [-1.96, 2.38, 35.72], [-0.28, 1.91, 35.43], [3.28, 6.73, 35.22], [-4.54, 7.33, 33.35], [5.04, 6.18, 33.07], [-5.37, 5.54, 32.82], [-5.22, 5.61, 31.15], [-4.5, 7.25, 50.87], [-4.39, 7.22, 49.21], [-2.74, 6.62, 48.95], [-5.19, 5.45, 48.73], [-0.98, 6.05, 46.83], [-3.43, 4.86, 46.63], [-1.78, 4.31, 46.36], [-1.67, 4.28, 44.7], [-2.88, 6.7, 44.12], [-2.99, 6.72, 42.45], [-1.02, 6.09, 42.19], [-3.38, 4.86, 41.97], [-2.76, 6.65, 40.1], [-5.13, 5.42, 39.89], [-3.15, 4.8, 39.62], [-3.25, 4.83, 37.95], [-4.45, 7.24, 37.38], [-4.36, 7.2, 35.71], [-2.68, 6.73, 35.43], [-5.13, 5.52, 35.2], [-0.92, 6.12, 33.2], [-3.36, 4.97, 33.04], [-1.75, 4.31, 32.74], [-1.66, 4.3, 31.07], [-0.89, 6.05, 50.87], [-0.78, 6.02, 49.21], [0.87, 5.42, 48.95], [-1.58, 4.24, 48.73], [2.63, 4.85, 46.83], [0.18, 3.66, 46.63], [1.83, 3.11, 46.36], [1.94, 3.08, 44.7], [0.73, 5.49, 44.12], [0.62, 5.52, 42.45], [2.6, 4.89, 42.19], [0.23, 3.66, 41.97], [0.85, 5.45, 40.1], [-1.52, 4.22, 39.89], [0.46, 3.59, 39.62], [0.36, 3.62, 37.95], [-0.84, 6.03, 37.38], [-0.76, 5.99, 35.72], [0.92, 5.53, 35.42], [-1.52, 4.32, 35.21], [2.67, 4.93, 33.19], [0.23, 3.75, 33.02], [1.87, 3.09, 32.81], [2.0, 2.98, 31.14]], "relaxed_positions_A": [[4.41, 4.87, 6.73], [3.63, 3.64, 8.72], [5.47, 5.57, 8.82], [1.52, 4.51, 10.05], [-1.6, 7.62, 10.09], [-3.02, 6.02, 11.55], [0.03, 3.0, 11.59], [4.51, 4.57, 13.08], [-4.51, 7.47, 13.08], [0.0, 0.0, 14.57], [-3.01, 9.03, 14.57], [-1.45, 7.52, 16.07], [1.45, 4.51, 16.07], [0.0, 3.01, 17.56], [-3.01, 6.02, 17.56], [1.5, 1.56, 19.06], [-1.5, 10.48, 19.06], [3.01, 3.01, 20.55], [0.0, 0.0, 20.55], [1.56, 4.51, 22.05], [-1.56, 7.52, 22.05], [-3.01, 6.04, 23.56], [0.02, 2.97, 23.54], [-1.42, 10.61, 25.05], [-4.51, 7.48, 25.11], [0.61, 11.39, 26.42], [2.54, 3.55, 26.35], [1.81, 4.7, 28.39], [-1.6, 4.87, 6.73], [-2.39, 3.64, 8.72], [-0.54, 5.57, 8.82], [-4.5, 4.51, 10.05], [-1.6, 1.6, 10.09], [2.99, 6.02, 11.55], [0.03, 9.02, 11.59], [-1.5, 4.57, 13.08], [1.5, 7.47, 13.08], [0.0, 6.02, 14.57], [-3.01, 3.01, 14.57], [-1.45, 1.5, 16.07], [1.45, 10.53, 16.07], [0.0, 9.03, 17.56], [3.01, 6.02, 17.56], [1.5, 7.58, 19.06], [-1.5, 4.46, 19.06], [-3.01, 3.01, 20.55], [0.0, 6.02, 20.55], [-4.46, 4.51, 22.05], [4.46, 7.52, 22.05], [3.03, 6.02, 23.56], [0.0, 9.0, 23.53], [-1.42, 4.6, 25.01], [1.52, 7.49, 25.06], [0.59, 5.43, 26.37], [-3.43, 3.51, 26.33], [-4.16, 4.59, 28.41], [2.72, 4.88, 50.8], [2.83, 4.85, 49.14], [-1.54, 10.27, 48.88], [2.02, 3.08, 48.66], [0.22, 9.7, 46.76], [-2.24, 8.51, 46.56], [-0.58, 7.96, 46.29], [-0.48, 7.93, 44.62], [-1.68, 10.34, 44.04], [4.23, 4.36, 42.37], [0.18, 9.74, 42.11], [-2.18, 8.51, 41.9], [-1.56, 10.3, 40.02], [2.09, 3.05, 39.81], [-1.95, 8.45, 39.55], [-2.06, 8.47, 37.88], [2.76, 4.87, 37.31], [2.87, 4.84, 35.64], [-1.48, 10.31, 35.38], [2.07, 3.1, 35.16], [0.25, 9.73, 33.27], [-2.2, 8.54, 33.08], [-0.55, 7.96, 32.8], [-0.46, 7.93, 31.14], [0.31, 9.7, 50.8], [0.42, 9.66, 49.14], [2.07, 9.07, 48.88], [-0.39, 7.89, 48.66], [-2.19, 2.48, 46.76], [1.37, 7.3, 46.56], [3.03, 6.76, 46.29], [3.13, 6.73, 44.62], [1.93, 9.14, 44.04], [1.82, 9.17, 42.37], [-2.23, 2.52, 42.11], [1.43, 7.31, 41.9], [2.05, 9.1, 40.02], [-0.32, 7.86, 39.81], [1.66, 7.24, 39.55], [1.55, 7.27, 37.88], [0.35, 9.68, 37.31], [0.46, 9.64, 35.64], [2.13, 9.11, 35.38], [-0.33, 7.91, 35.16], [-2.16, 2.51, 33.27], [1.4, 7.34, 33.04], [3.06, 6.77, 32.81], [3.19, 6.72, 31.14], [-2.1, 2.48, 50.8], [-1.99, 2.44, 49.14], [-0.34, 1.84, 48.88], [3.23, 6.69, 48.66], [-4.6, 7.29, 46.76], [4.98, 6.1, 46.56], [-5.4, 5.56, 46.29], [-5.29, 5.52, 44.62], [-0.48, 1.92, 44.04], [-0.59, 1.95, 42.37], [-4.63, 7.33, 42.11], [5.04, 6.1, 41.9], [-0.36, 1.87, 40.02], [3.29, 6.66, 39.81], [5.27, 6.04, 39.55], [5.16, 6.07, 37.88], [-2.05, 2.46, 37.31], [-1.94, 2.43, 35.64], [-0.28, 1.89, 35.38], [3.27, 6.71, 35.16], [-4.57, 7.32, 33.3], [5.01, 6.14, 33.09], [-5.38, 5.57, 32.83], [-5.28, 5.57, 31.16], [-4.51, 7.29, 50.8], [-4.39, 7.26, 49.14], [-2.75, 6.66, 48.88], [-5.2, 5.48, 48.66], [-0.99, 6.09, 46.76], [-3.44, 4.9, 46.56], [-1.79, 4.35, 46.29], [-1.68, 4.32, 44.62], [-2.88, 6.73, 44.04], [-2.99, 6.76, 42.37], [-1.02, 6.13, 42.11], [-3.38, 4.9, 41.9], [-2.77, 6.69, 40.02], [-5.13, 5.46, 39.81], [-3.16, 4.84, 39.55], [-3.26, 4.86, 37.88], [-4.46, 7.27, 37.31], [-4.35, 7.24, 35.64], [-2.69, 6.7, 35.38], [-5.14, 5.5, 35.16], [-0.96, 6.11, 33.27], [-3.41, 4.94, 33.05], [-1.76, 4.36, 32.8], [-1.65, 4.31, 31.13], [-0.89, 6.09, 50.8], [-0.78, 6.05, 49.14], [0.86, 5.46, 48.88], [-1.59, 4.28, 48.66], [2.62, 4.89, 46.76], [0.17, 3.69, 46.56], [1.83, 3.15, 46.29], [1.93, 3.12, 44.62], [0.73, 5.53, 44.04], [0.62, 5.56, 42.37], [2.59, 4.92, 42.11], [0.23, 3.7, 41.9], [0.84, 5.49, 40.02], [-1.52, 4.25, 39.81], [0.45, 3.63, 39.55], [0.35, 3.66, 37.88], [-0.85, 6.07, 37.31], [-0.74, 6.04, 35.64], [0.92, 5.49, 35.38], [-1.54, 4.3, 35.16], [2.65, 4.91, 33.27], [0.2, 3.73, 33.04], [1.86, 3.15, 32.83], [2.0, 3.07, 31.16]], "largest_force_eV_per_A": 0.078}, "notes_on_the_results": {"warnings": ["CuAlTe₂'s bare levels, and so the dipole, are those of its partly filled plane, and may be far from a real surface's. So may the line-up, where the crystals hardly bond.", "The joined cell has next to no gap in r²SCAN, so the offsets depend on how the states there are filled."]}, "run_times": ["structure search with the learned potential PET-MAD and D3 (176 atoms): 545 s on 16 vCPUs (AMD EPYC).", "r²SCAN+rVV10 potentials and edges of a bulk crystal in our DFT code, 2 runs (8 to 16 atoms): 6 to 8 s each on 16 vCPUs (AMD EPYC).", "HSE06 band edges of a bulk crystal in our DFT code, 2 runs (8 to 16 atoms): 13 to 17 s each on 16 vCPUs (AMD EPYC, Intel Xeon).", "r²SCAN+rVV10 relaxation of a slab in our DFT code, 3 runs (56 to 176 atoms): 59 to 612 s each on 16 vCPUs (AMD EPYC).", "r²SCAN+rVV10 single point of a slab in our DFT code (176 atoms): 309 s on 60 vCPUs (Intel Xeon).", "r²SCAN+rVV10 single point of a slab in our DFT code, 2 runs (56 to 120 atoms): 82 to 153 s each on 16 vCPUs (AMD EPYC)."]}